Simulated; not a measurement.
{"material": "Fm-3m SrF₂(111) on Fm-3m YN(100)", "family": "junctions of semiconductors and insulators", "design": {"substrate": "YN", "film": "SrF2", "fit": 1}, "method": "One abrupt interface between two stoichiometric slabs in vacuum, at 0 K, with the film strained to the substrate. Indices are on the axes of each space group's standard setting. Each crystal was relaxed beforehand in r²SCAN+rVV10 in VASP. The learned potential PET-MAD ranked its faces and endings, and with D3 chose the arrangement, and but for magnetic metals and some other magnets set the film's thinning and inner displacements and each slab's far face, which DFT holds as they are. r²SCAN+rVV10 in our DFT code (PAW, 480 eV, dipole correction) relaxed up to 6 Å on each side of the interface, and the same atoms of each slab alone, for up to three pairs of endings. The values are those of the pair with the highest work of separation less the cost of its two cuts, which is the potential's less what the bare slabs gain in DFT. Band edges are those of the unstrained bulk crystals in HSE06, plus any spin–orbit shift from r²SCAN in VASP, lined up by the atoms' potentials in each slab's middle, and followed to the interface along any field there.", "check_against_measurements": {"summary": "The valence offsets were compared with published measurements on 103 pairs, whatever face was measured, and the conduction offsets on 40, many of them derived from measured gaps. They were 0.91 and 0.93 eV off (root mean square). Half of the valence offsets were within 0.38 eV, but 19 missed by over 1 eV, and the worst by 3.9 eV. Sorted afterwards, those with a face that is said to be made neutral by a partly filled plane, or with a warning of a field, did no better than predicting no change, and those with a gap of over 6 eV were about 1.2 eV off. The work and the dipole are unchecked. About a fifth of the library was added after this comparison: most of its magnets, ordered alloys and semimetals, every crystal of over 24 atoms, and those with Pr, Nd or a noble gas.", "properties": {"valence offset": {"bar": "missed, with a mean error in a change of 0.92 eV, against a bar of 0.35 and 1.76 for predicting no change", "least_change_taken_as_resolved": "0.95 eV"}, "conduction offset": {"bar": "missed, with a mean error in a change of 0.70 eV, against a bar of 0.35 and 1.42 for predicting no change", "least_change_taken_as_resolved": "0.95 eV"}}}, "known_limit": "Our DFT code often warns that a k-mesh, which is shifted off Γ, lacks the crystal's symmetry. For 107 bulk crystals with that warning, the HSE06 gaps were within 0.1 eV of VASP's. Its effect on the slabs is untested.", "warnings": ["Nothing tests how far the two crystals would react in time, or whether this interface could be grown. Other faces, endings or oxygen contents can give very different values."], "substrate": {"formula": "YN", "space_group": "Fm-3m", "lattice_lengths_A": [4.887, 4.887, 4.887], "face": "(100)", "cells_in_the_ending": 1, "outer_planes_before_relaxing": "YN, YN at 2.4 Å", "on_the_relaxed_bare_face": "each element's outermost atom lies at a depth of 0.0 Å for Y and 0.0 Å for N", "hse06_gap_eV": 1.06, "r2scan_rvv10_gap_without_spin_orbit_coupling_eV": 0.55, "spin_orbit_coupling_included": true, "bare_ionisation_energy_eV": 3.98, "bare_electron_affinity_eV": 2.92}, "film": {"formula": "SrF2", "space_group": "Fm-3m", "lattice_lengths_A": [5.774, 5.774, 5.774], "face": "(111)", "cells_in_the_ending": 1, "outer_planes_before_relaxing": "F, Sr at 0.8 Å, F at 1.7 Å", "on_the_relaxed_bare_face": "each element's outermost atom lies at a depth of 0.0 Å for F and 0.8 Å for Sr", "note": "The lattice lengths are the unstrained crystal's, and the bare levels the strained film's.", "hse06_gap_eV": 9.07, "r2scan_rvv10_gap_without_spin_orbit_coupling_eV": 7.5, "spin_orbit_coupling_included": true, "bare_ionisation_energy_eV": 9.51, "bare_electron_affinity_eV": 0.44}, "fit": "5 cells of SrF₂(111) on 6 of YN(100), with [1-21] along [011], in 71.6 Å² and 210 atoms; the film is strained by +1.6% and −2.3% in the plane and +0.5% along its normal", "values": {"valence_offset_eV": -6.02, "conduction_offset_eV": 1.98, "work_of_separation_J_per_m2": 0.76, "shortest_distance_across_A": 2.39, "interface_dipole_eV": -0.49, "alignment": "straddling (type I), with the lower conduction edge in YN and the higher valence edge in YN"}, "standard_errors": {}, "definitions": {"valence_offset_eV": "The film's valence edge less the substrate's.", "conduction_offset_eV": "The film's conduction edge less the substrate's.", "work_of_separation_J_per_m2": "The energy to part the interface into two relaxed slabs, with the film still strained.", "shortest_distance_across_A": "The shortest distance between an atom of the substrate and one of the film.", "interface_dipole_eV": "How far joining raises the film's levels against the substrate's, from where a common vacuum level puts them."}, "search": ["the learned potential PET-MAD, with D3's dispersion, relaxed 32 placings, and has a work of separation of 0.99 J/m² for this one", "YN ends, before relaxing and in one cell of its face, in YN, YN at 2.4 Å", "SrF₂ ends, before relaxing and in one cell of its face, in F, Sr at 0.8 Å, F at 1.7 Å"], "other_endings": [], "bonding": "shortest distance across 2.39 Å (F–Y, the film's atom first); contacts within 1.17 times their covalent radii and 0.7 Å of both atoms' shortest: F–Y 7.0 per nm² at 2.39–2.61 Å, Sr–Y 1.4 per nm² at 3.61 Å", "structure": {"cell_A": [[-6.911, 0.0, 0.0], [-3.455, -10.366, 0.0], [0.0, 0.0, 56.0]], "symbols": "Y N Y N Y N Y N Y N Y N Y N Y N Y N Y N Y N Y N Y N Y N Y N Y N Y N Y N Y N Y N Y N Y N Y N Y N Y N Y N Y N Y N Y N Y N Y N Y N Y N Y N Y N Y N Y N Y N Y N Y N Y N Y N Y N Y N Y N Y N Y N Y N Y N Y N Y N Y N Y N Y N Y N Y N Y N Y N Y N Y N F Sr F F Sr F F Sr F F Sr F F Sr F F Sr F F Sr F F Sr F F Sr F F Sr F F Sr F F Sr F F Sr F F Sr F F Sr F F Sr F F Sr F F Sr F F Sr F F Sr F F Sr F F Sr F F Sr F F Sr F F Sr F F Sr F F Sr F F Sr F F Sr F F Sr F", "substrate_atoms": 120, "positions_from_the_learned_potential_A": [[-5.18, -5.18, 6.66], [-3.46, -3.46, 6.69], [-6.91, -6.91, 9.04], [-5.19, -5.18, 9.02], [-5.18, -5.18, 11.49], [-3.46, -6.91, 11.49], [-3.46, -3.46, 13.93], [-5.18, -5.18, 13.93], [-5.18, -5.18, 16.38], [-6.91, -3.46, 16.38], [-6.91, -6.91, 18.82], [-5.18, -5.18, 18.82], [-5.18, -5.18, 21.26], [-3.46, -6.91, 21.26], [-6.91, -6.91, 23.71], [-5.18, -5.18, 23.71], [-5.18, -5.18, 26.19], [-6.92, -3.44, 26.18], [-6.91, -6.88, 28.6], [-5.19, -5.14, 28.54], [-5.18, -1.73, 6.66], [-3.46, -0.0, 6.69], [-6.91, -3.46, 9.04], [-5.19, -1.73, 9.02], [-5.18, -1.73, 11.49], [-3.46, -3.46, 11.49], [-3.46, -0.0, 13.93], [-5.18, -1.73, 13.93], [-5.18, -1.73, 16.38], [-6.91, -0.0, 16.38], [-6.91, -3.46, 18.82], [-5.18, -1.73, 18.82], [-5.18, -1.73, 21.26], [-3.46, -3.46, 21.26], [-6.91, -3.46, 23.71], [-5.18, -1.73, 23.71], [-5.16, -1.74, 26.16], [-3.47, -10.36, 26.18], [-6.91, -3.4, 28.59], [-5.16, -1.69, 28.47], [-8.64, -5.18, 6.66], [-6.92, -3.46, 6.69], [-3.45, -6.91, 9.04], [-1.73, -5.18, 9.02], [-1.73, -5.18, 11.49], [-6.91, -6.91, 11.49], [-6.91, -3.46, 13.93], [-1.73, -5.18, 13.93], [-1.73, -5.18, 16.38], [-3.46, -3.46, 16.38], [-3.46, -6.91, 18.82], [-1.73, -5.18, 18.82], [-1.73, -5.18, 21.26], [-6.91, -6.91, 21.26], [-3.46, -6.91, 23.71], [-1.73, -5.18, 23.71], [-8.64, -5.19, 26.19], [-3.45, -3.46, 26.16], [-3.45, -6.97, 28.6], [-8.65, -5.23, 28.54], [-1.73, -1.73, 6.66], [-0.0, -0.0, 6.69], [-3.45, -3.46, 9.04], [-1.73, -1.73, 9.02], [-1.73, -1.73, 11.49], [-6.91, -3.46, 11.49], [-0.0, -0.0, 13.93], [-1.73, -1.73, 13.93], [-1.73, -1.73, 16.38], [-3.46, -0.0, 16.38], [-3.46, -3.46, 18.82], [-1.73, -1.73, 18.82], [-1.73, -1.73, 21.26], [-6.91, -3.46, 21.26], [-3.46, -3.46, 23.71], [-1.73, -1.73, 23.71], [-1.74, -1.74, 26.17], [-3.44, -0.0, 26.13], [-3.46, -3.49, 28.6], [-1.75, -1.74, 28.53], [-5.18, -8.64, 6.66], [-3.46, -6.91, 6.69], [-6.91, -10.37, 9.04], [-5.19, -8.64, 9.02], [-5.18, -8.64, 11.49], [-0.0, 0.0, 11.49], [-3.46, -6.91, 13.93], [-5.18, -8.64, 13.93], [-5.18, -8.64, 16.38], [-6.91, -6.91, 16.38], [-3.46, 0.0, 18.82], [-5.18, -8.64, 18.82], [-5.18, -8.64, 21.26], [-0.0, 0.0, 21.26], [-3.46, 0.0, 23.71], [-5.18, -8.64, 23.71], [-5.2, -8.63, 26.17], [-6.91, -6.9, 26.16], [-3.46, -0.0, 28.58], [-5.2, -8.62, 28.53], [-8.64, -8.64, 6.66], [-6.92, -6.91, 6.69], [-10.36, -10.37, 9.04], [-8.64, -8.64, 9.02], [-8.64, -8.64, 11.49], [-3.46, 0.0, 11.49], [-6.91, -6.91, 13.93], [-8.64, -8.64, 13.93], [-8.64, -8.64, 16.38], [-3.46, -6.91, 16.38], [0.0, 0.0, 18.82], [-8.64, -8.64, 18.82], [-8.64, -8.64, 21.26], [-3.46, 0.0, 21.26], [0.0, 0.0, 23.71], [-8.64, -8.64, 23.71], [-8.62, -8.63, 26.16], [-3.46, -6.92, 26.18], [-6.91, -0.0, 28.46], [-8.62, -8.68, 28.47], [-5.51, -4.15, 49.34], [-6.65, -6.22, 48.52], [-7.79, -4.15, 47.66], [-6.68, -6.22, 46.03], [-7.82, -4.15, 45.18], [-5.49, -4.15, 44.34], [-7.83, -4.15, 42.67], [-5.51, -4.15, 41.83], [-6.65, -6.22, 40.99], [-5.53, -4.15, 39.33], [-6.66, -6.22, 38.48], [-7.8, -4.15, 37.64], [-6.68, -6.22, 35.98], [-7.81, -4.13, 35.19], [-5.49, -4.15, 34.31], [-7.85, -4.14, 32.66], [-5.51, -4.23, 31.88], [-6.72, -6.38, 30.93], [-8.96, -6.22, 49.34], [-3.2, -8.3, 48.52], [-4.33, -6.22, 47.66], [-3.23, -8.29, 46.03], [-4.37, -6.22, 45.18], [-8.95, -6.22, 44.34], [-4.38, -6.22, 42.67], [-8.97, -6.22, 41.83], [-3.19, -8.29, 40.99], [-2.07, -6.22, 39.33], [-3.21, -8.29, 38.48], [-4.34, -6.22, 37.64], [-3.23, -8.29, 35.98], [-4.36, -6.23, 35.19], [-8.95, -6.21, 34.31], [-4.39, -6.22, 32.67], [-2.06, -6.14, 31.89], [-3.3, -7.93, 30.84], [-5.51, -0.0, 49.34], [-6.65, -2.08, 48.52], [-0.88, -0.0, 47.66], [-6.68, -2.07, 46.03], [-0.91, -0.0, 45.18], [-5.49, -0.0, 44.34], [-0.92, -0.0, 42.67], [-5.51, -0.0, 41.83], [-6.65, -2.07, 40.99], [-5.53, -0.0, 39.33], [-6.66, -2.07, 38.48], [-0.89, -0.0, 37.64], [-6.68, -2.07, 35.98], [-0.9, -0.0, 35.19], [-5.5, -0.01, 34.27], [-4.32, -10.36, 32.5], [-5.47, -0.02, 31.87], [-6.72, -2.38, 30.87], [-5.51, -8.29, 49.34], [-3.2, -0.01, 48.52], [-7.79, -8.3, 47.66], [-6.68, -10.37, 46.03], [-7.82, -8.29, 45.18], [-5.49, -8.29, 44.34], [-7.83, -8.29, 42.67], [-5.51, -8.29, 41.83], [-3.19, -0.0, 40.99], [-5.53, -8.29, 39.33], [-3.21, -0.0, 38.48], [-7.8, -8.29, 37.64], [-3.23, -0.0, 35.98], [-7.81, -8.29, 35.18], [-5.49, -8.33, 34.25], [-7.88, -8.31, 32.61], [-5.5, -8.32, 31.79], [-3.24, -0.0, 30.94], [-2.05, -2.07, 49.34], [-3.2, -4.15, 48.52], [-4.33, -2.08, 47.66], [-3.23, -4.15, 46.03], [-4.37, -2.07, 45.18], [-2.04, -2.07, 44.34], [-4.38, -2.07, 42.67], [-2.06, -2.07, 41.83], [-3.19, -4.15, 40.99], [-2.07, -2.07, 39.33], [-3.21, -4.15, 38.48], [-4.34, -2.07, 37.64], [-3.23, -4.15, 35.98], [-4.35, -2.08, 35.18], [-2.03, -2.04, 34.25], [-4.41, -2.07, 32.62], [-2.04, -2.05, 31.79], [-3.27, -3.99, 30.93]], "relaxed_positions_A": [[-5.18, -5.18, 6.66], [-3.46, -3.46, 6.69], [-6.91, -6.91, 9.04], [-5.19, -5.18, 9.02], [-5.18, -5.18, 11.49], [-3.46, -6.91, 11.49], [-3.46, -3.46, 13.93], [-5.18, -5.18, 13.93], [-5.18, -5.18, 16.38], [-6.91, -3.46, 16.38], [-6.91, -6.91, 18.82], [-5.18, -5.18, 18.82], [-5.18, -5.18, 21.26], [-3.46, -6.91, 21.26], [-6.91, -6.91, 23.71], [-5.18, -5.18, 23.71], [-5.18, -5.18, 26.17], [-6.92, -3.45, 26.19], [-6.91, -6.87, 28.58], [-5.19, -5.13, 28.55], [-5.18, -1.73, 6.66], [-3.46, -0.0, 6.69], [-6.91, -3.46, 9.04], [-5.19, -1.73, 9.02], [-5.18, -1.73, 11.49], [-3.46, -3.46, 11.49], [-3.46, 0.0, 13.93], [-5.18, -1.73, 13.93], [-5.18, -1.73, 16.38], [-6.91, 0.0, 16.38], [-6.91, -3.46, 18.82], [-5.18, -1.73, 18.82], [-5.18, -1.73, 21.26], [-3.46, -3.46, 21.26], [-6.91, -3.46, 23.71], [-5.18, -1.73, 23.71], [-5.16, -1.74, 26.15], [-3.47, -10.37, 26.18], [-6.91, -3.39, 28.56], [-5.17, -1.69, 28.48], [-8.64, -5.18, 6.66], [-6.92, -3.46, 6.69], [-3.45, -6.91, 9.04], [-1.73, -5.18, 9.02], [-1.73, -5.18, 11.49], [-6.91, -6.91, 11.49], [-6.91, -3.46, 13.93], [-1.73, -5.18, 13.93], [-1.73, -5.18, 16.38], [-3.46, -3.46, 16.38], [-3.46, -6.91, 18.82], [-1.73, -5.18, 18.82], [-1.73, -5.18, 21.26], [-6.91, -6.91, 21.26], [-3.46, -6.91, 23.71], [-1.73, -5.18, 23.71], [-8.64, -5.19, 26.17], [-3.45, -3.47, 26.16], [-3.45, -6.98, 28.57], [-8.65, -5.23, 28.55], [-1.73, -1.73, 6.66], [-0.0, -0.0, 6.69], [-3.45, -3.46, 9.04], [-1.73, -1.73, 9.02], [-1.73, -1.73, 11.49], [-6.91, -3.46, 11.49], [0.0, 0.0, 13.93], [-1.73, -1.73, 13.93], [-1.73, -1.73, 16.38], [-3.46, 0.0, 16.38], [-3.46, -3.46, 18.82], [-1.73, -1.73, 18.82], [-1.73, -1.73, 21.26], [-6.91, -3.46, 21.26], [-3.46, -3.46, 23.71], [-1.73, -1.73, 23.71], [-1.75, -1.74, 26.15], [-3.44, -0.0, 26.13], [-3.46, -3.5, 28.58], [-1.75, -1.74, 28.55], [-5.18, -8.64, 6.66], [-3.46, -6.91, 6.69], [-6.91, -10.37, 9.04], [-5.19, -8.64, 9.02], [-5.18, -8.64, 11.49], [0.0, 0.0, 11.49], [-3.46, -6.91, 13.93], [-5.18, -8.64, 13.93], [-5.18, -8.64, 16.38], [-6.91, -6.91, 16.38], [-3.46, 0.0, 18.82], [-5.18, -8.64, 18.82], [-5.18, -8.64, 21.26], [0.0, 0.0, 21.26], [-3.46, 0.0, 23.71], [-5.18, -8.64, 23.71], [-5.2, -8.63, 26.15], [-6.91, -6.9, 26.16], [-3.46, 0.0, 28.56], [-5.2, -8.62, 28.55], [-8.64, -8.64, 6.66], [-6.92, -6.91, 6.69], [-10.36, -10.37, 9.04], [-8.64, -8.64, 9.02], [-8.64, -8.64, 11.49], [-3.46, 0.0, 11.49], [-6.91, -6.91, 13.93], [-8.64, -8.64, 13.93], [-8.64, -8.64, 16.38], [-3.46, -6.91, 16.38], [0.0, 0.0, 18.82], [-8.64, -8.64, 18.82], [-8.64, -8.64, 21.26], [-3.46, 0.0, 21.26], [0.0, 0.0, 23.71], [-8.64, -8.64, 23.71], [-8.62, -8.63, 26.15], [-3.46, -6.92, 26.18], [-6.91, -0.0, 28.45], [-8.62, -8.68, 28.48], [-5.5, -4.14, 49.3], [-6.64, -6.22, 48.47], [-7.78, -4.15, 47.62], [-6.67, -6.22, 45.99], [-7.81, -4.14, 45.14], [-5.49, -4.14, 44.29], [-7.82, -4.15, 42.63], [-5.5, -4.14, 41.79], [-6.64, -6.22, 40.94], [-5.52, -4.15, 39.28], [-6.66, -6.22, 38.44], [-7.79, -4.14, 37.59], [-6.67, -6.22, 35.93], [-7.81, -4.13, 35.1], [-5.49, -4.15, 34.26], [-7.84, -4.15, 32.62], [-5.51, -4.24, 31.78], [-6.71, -6.37, 30.95], [-8.95, -6.22, 49.3], [-3.19, -8.3, 48.47], [-4.32, -6.22, 47.62], [-3.22, -8.29, 45.99], [-4.36, -6.22, 45.14], [-8.94, -6.22, 44.29], [-4.37, -6.22, 42.63], [-8.96, -6.22, 41.79], [-3.18, -8.29, 40.94], [-2.07, -6.22, 39.28], [-3.2, -8.29, 38.44], [-4.34, -6.22, 37.59], [-3.22, -8.29, 35.93], [-4.35, -6.23, 35.1], [-8.94, -6.21, 34.26], [-4.39, -6.21, 32.63], [-2.06, -6.12, 31.78], [-3.26, -8.01, 30.9], [-5.5, 0.0, 49.3], [-6.64, -2.08, 48.47], [-0.87, -0.0, 47.62], [-6.67, -2.07, 45.99], [-0.9, 0.0, 45.14], [-5.49, 0.0, 44.29], [-0.91, 0.0, 42.63], [-5.5, 0.0, 41.79], [-6.64, -2.07, 40.94], [-5.52, 0.0, 39.28], [-6.66, -2.07, 38.44], [-0.88, 0.0, 37.59], [-6.67, -2.07, 35.93], [-0.9, 0.0, 35.09], [-5.5, -0.0, 34.24], [-4.33, -10.36, 32.51], [-5.48, -0.01, 31.77], [-6.7, -2.31, 30.92], [-5.5, -8.29, 49.3], [-3.19, -0.0, 48.47], [-7.78, -8.29, 47.62], [-6.67, -10.36, 45.99], [-7.81, -8.29, 45.14], [-5.49, -8.29, 44.29], [-7.82, -8.29, 42.63], [-5.5, -8.29, 41.79], [-3.18, 0.0, 40.94], [-5.52, -8.29, 39.28], [-3.2, 0.0, 38.44], [-7.79, -8.29, 37.59], [-3.22, 0.0, 35.93], [-7.81, -8.29, 35.08], [-5.48, -8.32, 34.23], [-7.87, -8.31, 32.6], [-5.5, -8.33, 31.69], [-3.24, 0.0, 30.94], [-2.04, -2.07, 49.3], [-3.19, -4.15, 48.47], [-4.32, -2.07, 47.62], [-3.22, -4.14, 45.99], [-4.36, -2.07, 45.14], [-2.03, -2.07, 44.29], [-4.37, -2.07, 42.63], [-2.05, -2.07, 41.79], [-3.18, -4.14, 40.94], [-2.07, -2.07, 39.28], [-3.2, -4.14, 38.44], [-4.34, -2.07, 37.59], [-3.22, -4.15, 35.93], [-4.35, -2.08, 35.09], [-2.03, -2.05, 34.23], [-4.4, -2.05, 32.6], [-2.04, -2.03, 31.69], [-3.26, -3.99, 30.95]], "largest_force_eV_per_A": 0.034}, "run_times": ["structure search with the learned potential PET-MAD and D3 (210 atoms): 227 s on 16 vCPUs (AMD EPYC).", "r²SCAN+rVV10 potentials and edges of a bulk crystal in our DFT code, 2 runs (2 to 3 atoms): 4 to 8 s each on 16 vCPUs (AMD EPYC, Intel Xeon).", "HSE06 band edges of a bulk crystal in our DFT code, 2 runs (2 to 3 atoms): 5 to 9 s each on 16 vCPUs (AMD EPYC, Intel Xeon).", "r²SCAN+rVV10 relaxation of a slab in our DFT code, 3 runs (90 to 210 atoms): 78 to 1,729 s each on 16 vCPUs (Intel Xeon).", "r²SCAN+rVV10 single point of a slab in our DFT code, 3 runs (90 to 210 atoms): 39 to 338 s each on 16 vCPUs (Intel Xeon)."]}